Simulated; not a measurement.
{"material": "Fm-3m NiO(100) on Cmcm SnSe(010)", "family": "junctions of semiconductors and insulators", "design": {"substrate": "SnSe Cmcm", "film": "NiO", "fit": 1}, "method": "One abrupt interface between two stoichiometric slabs in vacuum, at 0 K, with the film strained to the substrate. Indices are on the axes of each space group's standard setting. Each crystal was relaxed beforehand in r²SCAN+rVV10 in VASP. The learned potential PET-MAD ranked its faces and endings, and with D3 chose the arrangement, and but for magnetic metals and some other magnets set the film's thinning and inner displacements and each slab's far face, which DFT holds as they are. r²SCAN+rVV10 in our DFT code (PAW, 480 eV, dipole correction) relaxed up to 6 Å on each side of the interface, and the same atoms of each slab alone, for up to three pairs of endings. The values are those of the pair with the highest work of separation less the cost of its two cuts, which is the potential's less what the bare slabs gain in DFT. Band edges are those of the unstrained bulk crystals in HSE06, plus any spin–orbit shift from r²SCAN in VASP, lined up by the atoms' potentials in each slab's middle, and followed to the interface along any field there.", "check_against_measurements": {"summary": "The valence offsets were compared with published measurements on 103 pairs, whatever face was measured, and the conduction offsets on 40, many of them derived from measured gaps. They were 0.91 and 0.93 eV off (root mean square). Half of the valence offsets were within 0.38 eV, but 19 missed by over 1 eV, and the worst by 3.9 eV. Sorted afterwards, those with a face that is said to be made neutral by a partly filled plane, or with a warning of a field, did no better than predicting no change, and those with a gap of over 6 eV were about 1.2 eV off. The work and the dipole are unchecked. About a fifth of the library was added after this comparison: most of its magnets, ordered alloys and semimetals, every crystal of over 24 atoms, and those with Pr, Nd or a noble gas.", "properties": {"valence offset": {"bar": "missed, with a mean error in a change of 0.92 eV, against a bar of 0.35 and 1.76 for predicting no change", "least_change_taken_as_resolved": "0.95 eV"}, "conduction offset": {"bar": "missed, with a mean error in a change of 0.70 eV, against a bar of 0.35 and 1.42 for predicting no change", "least_change_taken_as_resolved": "0.95 eV"}}}, "known_limit": "Our DFT code often warns that a k-mesh, which is shifted off Γ, lacks the crystal's symmetry. For 107 bulk crystals with that warning, the HSE06 gaps were within 0.1 eV of VASP's. Its effect on the slabs is untested.", "warnings": ["HSE06 can miss a magnet's gap by over 1 eV. It makes those of iron(III)'s and chromium(III)'s oxides too wide, and those of manganese(II)'s compounds too narrow.", "Nothing tests how far the two crystals would react in time, or whether this interface could be grown. Other faces, endings or oxygen contents can give very different values."], "substrate": {"formula": "SnSe", "space_group": "Cmcm", "lattice_lengths_A": [4.255, 11.738, 4.228], "face": "(010)", "cells_in_the_ending": 1, "outer_planes_before_relaxing": "SnSe, SnSe at 2.8 Å", "on_the_relaxed_bare_face": "each element's outermost atom lies at a depth of 0.0 Å for Sn and 0.3 Å for Se", "hse06_gap_eV": 0.49, "r2scan_rvv10_gap_without_spin_orbit_coupling_eV": 0.32, "spin_orbit_coupling_included": true, "bare_ionisation_energy_eV": 4.45, "bare_electron_affinity_eV": 3.96}, "film": {"formula": "NiO", "space_group": "Fm-3m", "lattice_lengths_A": [4.149, 4.149, 4.149], "face": "(100)", "cells_in_the_ending": 1, "outer_planes_before_relaxing": "Ni₂O₂, Ni₂O₂ at 2.1 Å", "on_the_relaxed_bare_face": "each element's outermost atom lies at a depth of 0.0 Å for O and 0.0 Å for Ni", "space_group_note": "The group is that without the spins. The cell was relaxed in a magnetic order of lower symmetry.", "note": "The lattice lengths are the unstrained crystal's, and the bare levels the strained film's.", "hse06_gap_eV": 4.63, "r2scan_rvv10_gap_without_spin_orbit_coupling_eV": 2.4, "spin_orbit_coupling_included": false, "bare_ionisation_energy_eV": 6.1, "bare_electron_affinity_eV": 1.47}, "fit": "2 cells of NiO(100) on 2 of SnSe(010), with [011] along [101], in 36.0 Å² and 104 atoms; the film is strained by +2.6% and +1.9% in the plane and −0.9% along its normal", "values": {"valence_offset_eV": -1.08, "conduction_offset_eV": 3.06, "work_of_separation_J_per_m2": 1.0, "shortest_distance_across_A": 2.67, "interface_dipole_eV": 0.58, "alignment": "straddling (type I), with the lower conduction edge in SnSe and the higher valence edge in SnSe"}, "standard_errors": {}, "definitions": {"valence_offset_eV": "The film's valence edge less the substrate's.", "conduction_offset_eV": "The film's conduction edge less the substrate's.", "work_of_separation_J_per_m2": "The energy to part the interface into two relaxed slabs, with the film still strained.", "shortest_distance_across_A": "The shortest distance between an atom of the substrate and one of the film.", "interface_dipole_eV": "How far joining raises the film's levels against the substrate's, from where a common vacuum level puts them."}, "search": ["the learned potential PET-MAD, with D3's dispersion, relaxed 32 placings, and has a work of separation of 0.71 J/m² for this one", "SnSe ends, before relaxing and in one cell of its face, in SnSe, SnSe at 2.8 Å", "NiO ends, before relaxing and in one cell of its face, in Ni₂O₂, Ni₂O₂ at 2.1 Å", "the potential has no spin, and was given Mg in place of Ni"], "other_endings": [], "bonding": "shortest distance across 2.67 Å (Ni–Sn, the film's atom first); contacts within 1.17 times their covalent radii and 0.7 Å of both atoms' shortest: Ni–Sn 5.6 per nm² at 2.67 Å, Ni–Se 5.6 per nm² at 2.82 Å", "magnetism": ["bulk NiO is antiferromagnetic, with 1.6 µB on Ni, which came lowest from 3 collinear starts in VASP's r²SCAN before it was relaxed, by 170 meV for each magnetic atom; longer and non-collinear orders weren't tried, and the real crystal's may differ", "in our DFT code's spheres, which differ from VASP's, its magnetic atoms nearest the interface have 1.5 to 1.6 µB on Ni, against 1.6 µB on Ni at the bare face; inside the slab they have 1.6 µB on Ni", "NiO's cells are counted as magnetic ones, and its slab's moments needn't cancel", "with spins started as in the bulk, the joined cell has 0.0 µB, and its parts 0.0"], "moments_of_the_structures_atoms_bohr_magnetons": [-0.0, -0.0, -0.0, -0.0, 0.0, -0.0, 0.0, -0.0, -0.0, -0.0, -0.0, -0.0, 0.01, 0.03, 0.01, -0.02, 0.0, 0.0, 0.0, 0.0, -0.0, 0.0, -0.0, 0.0, 0.0, 0.0, 0.0, 0.0, -0.01, -0.03, -0.01, 0.02, 1.58, 0.05, -1.58, -0.05, 1.59, -0.04, -1.59, 0.04, 1.57, 0.0, -1.57, -0.0, 1.58, -0.0, -1.58, 0.0, 1.57, -0.0, -1.57, 0.0, 1.57, 0.0, -1.57, -0.0, 1.57, -0.01, -1.56, 0.0, 1.56, 0.03, -1.56, -0.03, 1.48, -0.04, -1.56, 0.05, 1.58, 0.05, -1.58, -0.05, 1.59, -0.04, -1.59, 0.04, 1.57, 0.0, -1.57, -0.0, 1.58, -0.0, -1.58, 0.0, 1.57, -0.0, -1.57, 0.0, 1.57, 0.0, -1.57, -0.0, 1.56, -0.01, -1.57, 0.0, 1.56, 0.03, -1.57, -0.03, 1.56, -0.05, -1.48, 0.05], "structure": {"cell_A": [[4.228, 4.255, 0.0], [-4.228, 4.255, 0.0], [0.0, 0.0, 53.76]], "symbols": "Sn Se Se Sn Sn Se Se Sn Sn Se Se Sn Sn Se Se Sn Sn Se Se Sn Sn Se Se Sn Sn Se Se Sn Sn Se Se Sn Ni O Ni O Ni O Ni O Ni O Ni O Ni O Ni O Ni O Ni O Ni O Ni O Ni O Ni O Ni O Ni O Ni O Ni O Ni O Ni O Ni O Ni O Ni O Ni O Ni O Ni O Ni O Ni O Ni O Ni O Ni O Ni O Ni O Ni O Ni O Ni O", "substrate_atoms": 32, "positions_from_the_learned_potential_A": [[-3.31, 4.09, 6.79], [-1.04, 6.31, 7.03], [-3.16, 4.18, 9.49], [-1.21, 6.19, 9.74], [1.06, 2.13, 12.72], [-1.06, 4.26, 12.97], [1.06, 2.13, 15.43], [-1.06, 4.26, 15.68], [-3.17, 4.26, 18.59], [-1.06, 6.38, 18.84], [-3.17, 4.26, 21.3], [-1.06, 6.38, 21.54], [1.06, 2.37, 24.47], [3.03, 4.39, 24.75], [1.06, 2.08, 27.23], [-1.04, 4.52, 27.39], [0.92, 4.09, 6.79], [-1.04, 2.06, 7.03], [1.07, 4.18, 9.49], [-1.21, 1.94, 9.74], [1.06, 6.38, 12.72], [3.17, 4.26, 12.97], [1.06, 6.38, 15.43], [3.17, 4.26, 15.68], [1.06, 4.26, 18.59], [-1.06, 2.13, 18.84], [1.06, 4.26, 21.3], [-1.06, 2.13, 21.54], [1.17, 6.52, 24.46], [-1.05, 4.23, 24.75], [0.9, 6.51, 27.23], [3.32, 4.38, 27.4], [3.0, 4.24, 46.95], [-1.23, 6.37, 46.97], [0.88, 6.37, 46.95], [0.88, 4.24, 46.97], [-1.23, 6.37, 44.88], [0.88, 6.37, 44.86], [0.88, 4.24, 44.88], [3.0, 4.24, 44.86], [0.88, 6.37, 42.8], [0.88, 4.24, 42.78], [3.0, 4.24, 42.8], [-1.23, 6.37, 42.78], [0.88, 4.24, 40.72], [3.0, 4.24, 40.72], [-1.23, 6.37, 40.72], [0.88, 6.37, 40.72], [3.0, 4.24, 38.66], [-1.23, 6.37, 38.66], [0.89, 6.37, 38.66], [0.89, 4.24, 38.66], [-1.22, 6.36, 36.6], [0.89, 6.36, 36.6], [0.89, 4.23, 36.6], [3.01, 4.23, 36.6], [0.89, 6.36, 34.51], [0.89, 4.23, 34.55], [3.01, 4.23, 34.51], [-1.22, 6.36, 34.55], [0.89, 4.23, 32.43], [3.01, 4.23, 32.47], [-1.22, 6.36, 32.43], [0.89, 6.36, 32.46], [2.99, 4.23, 30.39], [-1.22, 6.36, 30.37], [0.9, 6.36, 30.31], [0.89, 4.24, 30.39], [0.88, 2.11, 46.95], [-3.35, 4.24, 46.97], [-1.23, 4.24, 46.95], [-1.23, 2.11, 46.97], [-3.35, 4.24, 44.88], [-1.23, 4.24, 44.86], [-1.23, 2.11, 44.88], [0.88, 2.11, 44.86], [-1.23, 4.24, 42.8], [-1.23, 2.11, 42.78], [0.88, 2.11, 42.8], [-3.35, 4.24, 42.78], [-1.23, 2.11, 40.72], [0.88, 2.11, 40.72], [-3.34, 4.24, 40.72], [-1.23, 4.24, 40.72], [0.89, 2.11, 38.66], [-3.34, 4.24, 38.66], [-1.23, 4.24, 38.66], [-1.23, 2.11, 38.66], [-3.34, 4.23, 36.6], [-1.22, 4.23, 36.6], [-1.22, 2.11, 36.6], [0.89, 2.11, 36.6], [-1.22, 4.23, 34.52], [-1.22, 2.11, 34.55], [0.89, 2.11, 34.51], [-3.34, 4.23, 34.55], [-1.22, 2.11, 32.43], [0.89, 2.11, 32.46], [-3.34, 4.23, 32.43], [-1.23, 4.23, 32.47], [0.89, 2.11, 30.31], [-3.34, 4.24, 30.37], [-1.22, 4.22, 30.39], [-1.22, 2.11, 30.38]], "relaxed_positions_A": [[-3.31, 4.09, 6.79], [-1.04, 6.31, 7.03], [-3.16, 4.18, 9.49], [-1.21, 6.19, 9.74], [1.06, 2.13, 12.72], [-1.06, 4.26, 12.97], [1.06, 2.13, 15.43], [-1.06, 4.26, 15.68], [-3.17, 4.26, 18.59], [-1.06, 6.38, 18.84], [-3.17, 4.26, 21.3], [-1.06, 6.38, 21.54], [1.04, 2.39, 24.67], [3.05, 4.33, 24.92], [1.01, 2.12, 27.43], [-1.05, 4.57, 27.66], [0.92, 4.09, 6.79], [-1.04, 2.06, 7.03], [1.07, 4.18, 9.49], [-1.21, 1.94, 9.74], [1.06, 6.38, 12.72], [3.17, 4.26, 12.97], [1.06, 6.38, 15.43], [3.17, 4.26, 15.68], [1.06, 4.26, 18.59], [-1.06, 2.13, 18.84], [1.06, 4.26, 21.3], [-1.06, 2.13, 21.54], [1.16, 6.53, 24.68], [-1.1, 4.25, 24.92], [0.93, 6.46, 27.44], [3.33, 4.4, 27.65], [2.99, 4.25, 46.77], [-1.24, 6.38, 46.79], [0.88, 6.38, 46.77], [0.88, 4.25, 46.79], [-1.24, 6.38, 44.7], [0.88, 6.38, 44.68], [0.88, 4.25, 44.7], [2.99, 4.25, 44.68], [0.88, 6.38, 42.62], [0.88, 4.25, 42.61], [2.99, 4.25, 42.62], [-1.24, 6.38, 42.6], [0.88, 4.25, 40.54], [2.99, 4.25, 40.54], [-1.24, 6.38, 40.54], [0.88, 6.38, 40.54], [3.0, 4.25, 38.48], [-1.23, 6.38, 38.48], [0.88, 6.38, 38.48], [0.88, 4.25, 38.48], [-1.23, 6.37, 36.43], [0.88, 6.37, 36.43], [0.88, 4.24, 36.43], [3.0, 4.24, 36.43], [0.89, 6.37, 34.37], [0.89, 4.24, 34.38], [3.0, 4.24, 34.38], [-1.22, 6.37, 34.38], [0.9, 4.24, 32.33], [3.01, 4.23, 32.34], [-1.21, 6.36, 32.32], [0.9, 6.36, 32.32], [3.01, 4.23, 30.3], [-1.2, 6.35, 30.3], [0.92, 6.36, 30.26], [0.91, 4.23, 30.32], [0.88, 2.12, 46.77], [-3.35, 4.25, 46.79], [-1.24, 4.25, 46.77], [-1.24, 2.12, 46.79], [-3.35, 4.25, 44.7], [-1.24, 4.25, 44.68], [-1.24, 2.12, 44.7], [0.88, 2.12, 44.68], [-1.24, 4.25, 42.62], [-1.24, 2.12, 42.61], [0.88, 2.12, 42.62], [-3.35, 4.25, 42.6], [-1.24, 2.12, 40.54], [0.88, 2.12, 40.54], [-3.35, 4.25, 40.54], [-1.24, 4.25, 40.54], [0.88, 2.12, 38.48], [-3.35, 4.25, 38.48], [-1.23, 4.25, 38.48], [-1.23, 2.12, 38.48], [-3.34, 4.24, 36.43], [-1.23, 4.24, 36.43], [-1.23, 2.12, 36.43], [0.88, 2.12, 36.43], [-1.22, 4.24, 34.38], [-1.22, 2.11, 34.38], [0.89, 2.11, 34.37], [-3.34, 4.24, 34.38], [-1.21, 2.1, 32.33], [0.9, 2.11, 32.32], [-3.33, 4.24, 32.32], [-1.22, 4.24, 32.34], [0.91, 2.11, 30.26], [-3.32, 4.23, 30.3], [-1.2, 4.21, 30.3], [-1.2, 2.1, 30.32]], "largest_force_eV_per_A": 0.072}, "run_times": ["structure search with the learned potential PET-MAD and D3 (104 atoms): 122 s on 16 vCPUs (Intel Xeon).", "r²SCAN+rVV10 potentials and edges of a bulk crystal in our DFT code, 2 runs (4 atoms): 6 to 7 s each on 16 vCPUs (AMD EPYC).", "HSE06 band edges of a bulk crystal in our DFT code, 2 runs (4 atoms): 9 s each on 16 vCPUs (AMD EPYC).", "r²SCAN+rVV10 relaxation of a slab in our DFT code, 3 runs (32 to 104 atoms): 69 to 3,314 s each on 16 vCPUs (AMD EPYC).", "r²SCAN+rVV10 single point of a slab in our DFT code, 3 runs (32 to 104 atoms): 30 to 401 s each on 16 vCPUs (AMD EPYC)."]}